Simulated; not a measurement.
{"formula": "Al2Sn2S5", "space_group": "Pna2_1", "property": "band gap", "method": {"name": "HSE06, without phonons or spin–orbit coupling, but for the values that name the coupling", "program": "dft", "known_error": "In our tests on 150 semiconductors to which it gave 1 to 4 eV, HSE06 missed the measured gap by 0.3 eV on average, and was up to about 1 eV too narrow in ionic ones."}, "notes": ["HSE06's band edges were sought on its k-mesh, at points where the ground state's bands lie at or near their edges, and where its own levels pointed to a narrower gap. So a place that symmetry doesn't fix is usually taken from those bands, and is only rough.", "The change that spin–orbit coupling makes to the gap is from HSE06 made self-consistent with it.", "In our tests on 16 gaps under 4 eV, HSE06 with the coupling was 0.2 eV narrower than measured on average, and it can be 1 eV narrower in an ionic crystal.", "Coordinates of k are in the reciprocal axes of the conventional cell."], "values": {"band_gap_eV": 2.4, "gap_type": "indirect", "valence_top_at": "near k = (0, 0.2, 0)", "conduction_bottom_at": "near k = (0.33, 0.33, 0)", "least_direct_gap_eV": 2.47, "least_direct_gap_at": "near k = (0, 0.27, 0)", "band_gap_with_spin_orbit_eV": 2.34, "least_direct_gap_with_spin_orbit_eV": 2.42}, "structure": {"cell": {"a": 12.573, "b": 6.327, "c": 10.958}, "sites": [["Al", "4a", 0.1815, 0.1502, 0], ["Al", "4a", 0.2321, 0.6463, 0.1668], ["Sn", "4a", 0.0157, 0.4496, 0.5245], ["Sn", "4a", 0.039, 0.0475, 0.298], ["S", "4a", 0.0084, 0.1409, 0.0586], ["S", "4a", 0.0634, 0.6456, 0.2419], ["S", "4a", 0.172, 0.986, 0.8151], ["S", "4a", 0.2133, 0.4847, 0.6381], ["S", "4a", 0.2269, 0.4893, 0.9837]], "relaxed_in": "r²SCAN", "starting_structure": "a guess, made by putting other elements into another crystal's structure, and relaxing or resizing it with learned potentials"}, "ground_state": {"method": "r²SCAN", "program": "dft", "energy_above_hull_meV_per_atom": 0, "band_gap_eV": 2.06, "band_gap_with_spin_orbit_eV": 2.01, "magnetic_order": "none"}, "notes_on_the_results": {"notes": ["At their nearest, the two edges' k-points lie 0.21 Å⁻¹ apart."]}, "run_times": {"this_property": ["HSE06 single point with band energies (36 atoms, 8 k-points, bands at 7 k-points): 99 s on 32 vCPUs (AMD EPYC).", "HSE06 single point with band energies (36 atoms, 4 k-points, bands at 3 k-points): 87 s on 16 vCPUs (AMD EPYC).", "HSE06+SOC single point with band energies (36 atoms, 4 k-points, bands at 3 k-points): 12 min on 32 vCPUs (AMD EPYC).", "Together these used 7.4 vCPU-hours."]}}